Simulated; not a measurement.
{"material": "Pm-3m CoAl(110) on P6₃mc CdSe(11-20)", "family": "metals on semiconductors and insulators", "design": {"substrate": "CdSe", "film": "CoAl", "fit": 1}, "method": "One abrupt interface between two stoichiometric slabs in vacuum, at 0 K, with the film strained to the substrate. Indices are on the axes of each space group's standard setting. Each crystal was relaxed beforehand in r²SCAN+rVV10 in VASP. The learned potential PET-MAD ranked its faces and endings, and with D3 chose the arrangement, and but for magnetic metals and some other magnets set the film's thinning and inner displacements and each slab's far face, which DFT holds as they are. r²SCAN+rVV10 in our DFT code (PAW, 480 eV, dipole correction) relaxed up to 6 Å on each side of the interface, and the same atoms of each slab alone, for up to three pairs of endings. The values are those of the pair with the highest work of separation less the cost of its two cuts, which is the potential's less what the bare slabs gain in DFT. Band edges are those of the unstrained bulk crystals in HSE06, plus any spin–orbit shift from r²SCAN in VASP, lined up by the atoms' potentials in each slab's middle, and followed to the interface along any field there.", "check_against_measurements": {"summary": "The barriers were compared with published measurements on 249 pairs, whatever face was measured and with a pair's two barriers related by its measured gap, and were 0.45 eV off for electrons and 0.53 for holes (root mean square), with the largest misses on wide gaps. Their differences between two substrates under one metal beat predicting none, though for electrons only narrowly without the gaps of over 5 eV, but those between two metals on one substrate didn't: they were 0.44 eV off against 0.38, though 70% of those measured at 0.2 eV or more had the right sign. The works were compared with those of 62 pairs, mostly from liquid drops on ceramics or glass and then raised by 28% (the median by which the solid metals' calculated surface energies exceed their liquids' measured surface tensions), and were 0.76 J/m² too high on average, most of all on nitrides, SiC and diamond, and their differences were worse than predicting none (1.04 against 0.54 J/m²). The dipole is unchecked. Where two metals' barriers were calculated to differ by 0.65 eV or more, the measured difference was typically a third of that, so a ranking of metals is the calculation's, and may not hold in real contacts. The 25 electron barriers that were calculated at 0.6 eV or less, with 1.5 eV or more for holes, were 0.5 eV too low on average. About a fifth of the library was added after this comparison: most of its magnets, ordered alloys and semimetals, every crystal of over 24 atoms, and those with Pr, Nd or a noble gas. Eleven electron barriers with those metals, seven of them Cr's, were then 0.77 eV off, or 0.43 without Cr on BN, which was 2.2 eV too low. Three more were stopped unfinished.", "properties": {"electron barrier": {"bar": "missed, with an error in a change of substrate of 0.63 eV, against a bar of 0.40 and 1.31 for predicting no change", "least_change_taken_as_resolved": "0.65 eV"}, "hole barrier": {"bar": "missed, with an error in a change of substrate of 0.80 eV, against a bar of 0.40 and 1.71 for predicting no change", "least_change_taken_as_resolved": "0.8 eV"}}, "failed": {"a barrier's change between two metals on one substrate": "an error of 0.44 eV, against a bar of 0.40 and 0.38 for predicting no change", "work of separation": "an error in a change of 1.04 J/m², against a bar of 0.45 and 0.54 for predicting no change"}}, "known_limit": "Against measurements of liquid metals on crystals with a gap, this method's works of separation did worse than predicting no change. They are those of ideal, clean faces, and can be many times the measured ones, above all on diamond, SiC and nitrides.", "warnings": ["Nothing tests how far the two crystals would react in time, or whether this interface could be grown. Other faces, endings or oxygen contents can give very different values."], "caution": "Some of these results are doubtful; see the notes after them.", "substrate": {"formula": "CdSe", "space_group": "P6_3mc", "lattice_lengths_A": [4.328, 4.328, 7.049], "face": "(11-20)", "cells_in_the_ending": 1, "outer_planes_before_relaxing": "Cd₂Se₂, Cd₂Se₂ at 2.2 Å", "on_the_relaxed_bare_face": "each element's outermost atom lies at a depth of 0.0 Å for Se and 0.7 Å for Cd", "hse06_gap_eV": 1.46, "r2scan_rvv10_gap_without_spin_orbit_coupling_eV": 1.08, "spin_orbit_coupling_included": true, "bare_ionisation_energy_eV": 6.15, "bare_electron_affinity_eV": 4.69}, "film": {"formula": "CoAl", "space_group": "Pm-3m", "lattice_lengths_A": [2.817, 2.817, 2.817], "face": "(110)", "cells_in_the_ending": 1, "outer_planes_before_relaxing": "CoAl, CoAl at 2.0 Å", "on_the_relaxed_bare_face": "each element's outermost atom lies at a depth of 0.0 Å for Al and 0.2 Å for Co", "note": "The lattice lengths are the unstrained crystal's, and the bare levels the strained film's.", "bare_work_function_eV": 4.96}, "fit": "9 cells of CoAl(110) on 2 of CdSe(11-20), with [1-1-2] along [0001], in 105.7 Å² and 196 atoms; the film is strained by +2.5% and +2.2% in the plane and −0.7% along its normal", "values": {"electron_barrier_eV": -0.06, "hole_barrier_eV": 1.52, "work_of_separation_J_per_m2": 1.45, "shortest_distance_across_A": 2.35, "interface_dipole_eV": 0.33}, "standard_errors": {"electron_barrier_eV": 0.2, "hole_barrier_eV": 0.2, "interface_dipole_eV": 0.2}, "definitions": {"electron_barrier_eV": "The substrate's conduction edge less the Fermi level.", "hole_barrier_eV": "The Fermi level less the substrate's valence edge.", "work_of_separation_J_per_m2": "The energy to part the interface into two relaxed slabs, with the film still strained.", "shortest_distance_across_A": "The shortest distance between an atom of the substrate and one of the film.", "interface_dipole_eV": "How far joining raises the film's levels against the substrate's, from where a common vacuum level puts them.", "standard_errors": "Rough allowances for tied endings, a field in a slab, charge in r²SCAN's bands or a semimetal's gap on the k-mesh. They aren't statistical, and leave out the method's own error."}, "search": ["the learned potential PET-MAD, with D3's dispersion, relaxed 32 placings, and has a work of separation of 1.47 J/m² for this one", "CdSe ends, before relaxing and in one cell of its face, in Cd₂Se₂, Cd₂Se₂ at 2.2 Å", "CoAl ends, before relaxing and in one cell of its face, in CoAl, CoAl at 2.0 Å"], "other_endings": [], "bonding": "shortest distance across 2.35 Å (Co–Se, the film's atom first); contacts within 1.17 times their covalent radii and 0.7 Å of both atoms' shortest: Co–Se 6.6 per nm² at 2.35–2.51 Å, Al–Se 4.7 per nm² at 2.44–2.72 Å, Co–Cd 7.6 per nm² at 2.54–2.81 Å, Al–Cd 5.7 per nm² at 2.72–3.01 Å", "structure": {"cell_A": [[7.049, 0.0, 0.0], [0.0, 14.994, 0.0], [0.0, 0.0, 48.0]], "symbols": "Cd Cd Se Se Cd Cd Se Se Cd Cd Se Se Cd Cd Se Se Cd Cd Se Se Cd Cd Se Se Cd Cd Se Se Cd Cd Se Se Cd Cd Se Se Cd Cd Se Se Cd Cd Se Se Cd Cd Se Se Cd Cd Se Se Cd Cd Se Se Cd Cd Se Se Cd Cd Se Se Cd Cd Se Se Cd Cd Se Se Cd Cd Se Se Cd Cd Se Se Cd Cd Se Se Cd Cd Se Se Co Al Co Al Co Al Co Al Co Al Co Al Co Al Co Al Co Al Co Al Co Al Co Al Co Al Co Al Co Al Co Al Co Al Co Al Co Al Co Al Co Al Co Al Co Al Co Al Co Al Co Al Co Al Co Al Co Al Co Al Co Al Co Al Co Al Co Al Co Al Co Al Co Al Co Al Co Al Co Al Co Al Co Al Co Al Co Al Co Al Co Al Co Al Co Al Co Al Co Al Co Al Co Al Co Al Co Al", "substrate_atoms": 88, "positions_from_the_learned_potential_A": [[6.67, 4.56, 7.82], [3.14, 2.93, 7.82], [4.26, 5.13, 7.12], [0.74, 2.36, 7.12], [7.03, 1.24, 9.36], [3.5, 6.25, 9.36], [4.35, 1.27, 9.46], [0.82, 6.22, 9.46], [7.02, 4.98, 11.64], [3.49, 2.51, 11.64], [4.36, 5.01, 11.57], [0.84, 2.48, 11.57], [7.05, 1.25, 13.76], [3.52, 6.25, 13.76], [4.39, 1.25, 13.76], [0.87, 6.25, 13.76], [7.05, 5.0, 15.92], [3.52, 2.5, 15.92], [4.39, 5.0, 15.92], [0.87, 2.5, 15.92], [7.05, 1.25, 18.09], [3.52, 6.25, 18.09], [4.39, 1.25, 18.09], [0.87, 6.25, 18.09], [7.05, 5.0, 20.25], [3.52, 2.5, 20.25], [4.39, 5.0, 20.25], [0.87, 2.5, 20.25], [7.05, 1.25, 22.42], [3.52, 6.25, 22.42], [4.39, 1.25, 22.42], [0.87, 6.25, 22.42], [6.94, 4.96, 24.48], [3.43, 2.59, 24.47], [4.28, 5.09, 24.69], [0.82, 2.5, 24.62], [0.17, 1.09, 26.8], [3.19, 6.58, 26.58], [4.59, 1.18, 26.44], [0.56, 6.14, 26.75], [6.54, 4.9, 28.79], [3.93, 1.49, 28.85], [3.6, 5.79, 29.14], [1.2, 2.47, 29.0], [6.67, 12.06, 7.82], [3.14, 10.42, 7.82], [4.26, 12.63, 7.12], [0.74, 9.86, 7.12], [7.03, 8.74, 9.36], [3.5, 13.75, 9.36], [4.35, 8.77, 9.46], [0.82, 13.71, 9.46], [7.02, 12.48, 11.64], [3.49, 10.01, 11.64], [4.36, 12.51, 11.57], [0.84, 9.98, 11.57], [7.05, 8.75, 13.76], [3.52, 13.74, 13.76], [4.39, 8.75, 13.76], [0.87, 13.74, 13.76], [7.05, 12.5, 15.92], [3.52, 10.0, 15.92], [4.39, 12.5, 15.92], [0.87, 10.0, 15.92], [7.05, 8.75, 18.09], [3.52, 13.74, 18.09], [4.39, 8.75, 18.09], [0.87, 13.74, 18.09], [7.05, 12.5, 20.25], [3.52, 10.0, 20.25], [4.39, 12.5, 20.25], [0.87, 10.0, 20.25], [7.05, 8.75, 22.42], [3.52, 13.74, 22.42], [4.39, 8.75, 22.42], [0.87, 13.74, 22.42], [0.12, 12.34, 24.5], [3.54, 10.0, 24.54], [4.53, 12.44, 24.51], [0.88, 9.85, 24.65], [6.8, 8.66, 26.75], [4.01, 13.55, 26.82], [4.22, 9.02, 26.88], [1.29, 13.74, 26.44], [1.65, 12.81, 28.83], [3.98, 10.95, 28.79], [5.96, 14.19, 29.12], [0.87, 9.65, 28.95], [1.52, 10.32, 40.74], [6.22, 9.49, 40.88], [0.34, 8.65, 38.83], [0.34, 11.15, 38.87], [1.52, 10.32, 36.88], [6.21, 9.48, 36.89], [0.34, 8.65, 34.92], [0.34, 11.15, 34.91], [1.52, 10.32, 32.94], [6.23, 9.49, 32.96], [0.31, 8.64, 31.02], [0.3, 11.16, 30.93], [3.87, 8.65, 40.74], [1.52, 7.82, 40.88], [2.69, 6.98, 38.83], [2.69, 9.48, 38.87], [3.87, 8.65, 36.88], [1.51, 7.82, 36.89], [2.69, 6.98, 34.93], [2.68, 9.48, 34.92], [3.86, 8.64, 32.98], [1.53, 7.83, 32.94], [2.8, 6.97, 31.05], [2.69, 9.44, 30.93], [6.22, 11.98, 40.74], [3.87, 11.15, 40.88], [5.04, 10.32, 38.83], [5.04, 12.81, 38.87], [6.22, 11.98, 36.88], [3.86, 11.15, 36.89], [5.04, 10.32, 34.92], [5.04, 12.82, 34.92], [6.21, 11.99, 32.95], [3.85, 11.15, 32.97], [5.0, 10.31, 31.11], [4.99, 12.76, 30.94], [1.52, 0.32, 40.74], [6.22, 14.48, 40.88], [0.34, 13.65, 38.83], [0.34, 1.15, 38.87], [1.52, 0.32, 36.88], [6.21, 14.48, 36.89], [0.34, 13.65, 34.92], [0.34, 1.15, 34.92], [1.5, 0.32, 32.94], [6.2, 14.48, 32.96], [0.31, 13.68, 30.99], [0.32, 1.15, 30.94], [3.87, 13.65, 40.74], [1.52, 12.82, 40.88], [2.69, 11.98, 38.83], [2.69, 14.48, 38.87], [3.87, 13.65, 36.88], [1.51, 12.81, 36.89], [2.69, 11.99, 34.93], [2.69, 14.48, 34.91], [3.87, 13.66, 32.96], [1.51, 12.82, 32.94], [2.7, 12.0, 31.04], [2.69, 14.49, 30.99], [6.22, 1.99, 40.74], [3.87, 1.16, 40.88], [5.04, 0.32, 38.83], [5.04, 2.82, 38.87], [6.22, 1.99, 36.88], [3.86, 1.15, 36.89], [5.04, 0.32, 34.92], [5.04, 2.82, 34.91], [6.21, 1.98, 32.95], [3.85, 1.16, 32.94], [5.07, 0.33, 31.0], [5.06, 2.87, 31.01], [1.52, 5.32, 40.74], [6.22, 4.49, 40.88], [0.34, 3.65, 38.83], [0.34, 6.15, 38.87], [1.52, 5.32, 36.88], [6.21, 4.48, 36.89], [0.34, 3.65, 34.92], [0.35, 6.15, 34.92], [1.53, 5.31, 32.96], [6.23, 4.49, 32.94], [0.39, 3.68, 30.98], [0.4, 6.22, 31.02], [3.87, 3.65, 40.74], [1.52, 2.82, 40.88], [2.69, 1.99, 38.83], [2.69, 4.48, 38.87], [3.87, 3.65, 36.88], [1.51, 2.82, 36.89], [2.69, 1.99, 34.92], [2.69, 4.48, 34.92], [3.86, 3.66, 32.95], [1.5, 2.82, 32.96], [2.67, 2.03, 31.0], [2.69, 4.47, 30.96], [6.22, 6.99, 40.74], [3.87, 6.15, 40.88], [5.04, 5.32, 38.83], [5.04, 7.82, 38.87], [6.22, 6.98, 36.88], [3.86, 6.15, 36.89], [5.05, 5.32, 34.92], [5.04, 7.82, 34.92], [6.23, 7.0, 32.97], [3.89, 6.15, 32.96], [5.09, 5.4, 30.97], [5.07, 7.89, 30.94]], "relaxed_positions_A": [[6.67, 4.56, 7.82], [3.14, 2.93, 7.82], [4.26, 5.13, 7.12], [0.74, 2.36, 7.12], [7.03, 1.24, 9.36], [3.5, 6.25, 9.36], [4.35, 1.27, 9.46], [0.82, 6.22, 9.46], [7.02, 4.98, 11.64], [3.49, 2.51, 11.64], [4.36, 5.01, 11.57], [0.84, 2.48, 11.57], [7.05, 1.25, 13.76], [3.52, 6.25, 13.76], [4.39, 1.25, 13.76], [0.87, 6.25, 13.76], [7.05, 5.0, 15.92], [3.52, 2.5, 15.92], [4.39, 5.0, 15.92], [0.87, 2.5, 15.92], [7.05, 1.25, 18.09], [3.52, 6.25, 18.09], [4.39, 1.25, 18.09], [0.87, 6.25, 18.09], [7.05, 5.0, 20.25], [3.52, 2.5, 20.25], [4.39, 5.0, 20.25], [0.87, 2.5, 20.25], [7.05, 1.25, 22.42], [3.52, 6.25, 22.42], [4.39, 1.25, 22.42], [0.87, 6.25, 22.42], [6.92, 4.94, 24.47], [3.41, 2.57, 24.5], [4.26, 5.08, 24.68], [0.8, 2.47, 24.63], [0.14, 1.05, 26.85], [3.19, 6.59, 26.58], [4.56, 1.12, 26.42], [0.56, 6.14, 26.71], [6.56, 4.97, 28.81], [3.94, 1.5, 28.85], [3.6, 5.81, 29.13], [1.22, 2.52, 28.97], [6.67, 12.06, 7.82], [3.14, 10.42, 7.82], [4.26, 12.63, 7.12], [0.74, 9.86, 7.12], [7.03, 8.74, 9.36], [3.5, 13.75, 9.36], [4.35, 8.77, 9.46], [0.82, 13.71, 9.46], [7.02, 12.48, 11.64], [3.49, 10.01, 11.64], [4.36, 12.51, 11.57], [0.84, 9.98, 11.57], [7.05, 8.75, 13.76], [3.52, 13.74, 13.76], [4.39, 8.75, 13.76], [0.87, 13.74, 13.76], [7.05, 12.5, 15.92], [3.52, 10.0, 15.92], [4.39, 12.5, 15.92], [0.87, 10.0, 15.92], [7.05, 8.75, 18.09], [3.52, 13.74, 18.09], [4.39, 8.75, 18.09], [0.87, 13.74, 18.09], [7.05, 12.5, 20.25], [3.52, 10.0, 20.25], [4.39, 12.5, 20.25], [0.87, 10.0, 20.25], [7.05, 8.75, 22.42], [3.52, 13.74, 22.42], [4.39, 8.75, 22.42], [0.87, 13.74, 22.42], [0.11, 12.35, 24.53], [3.55, 10.03, 24.55], [4.53, 12.47, 24.51], [0.89, 9.85, 24.63], [6.8, 8.66, 26.73], [4.07, 13.43, 26.95], [4.22, 9.02, 26.87], [1.35, 13.73, 26.41], [1.59, 12.72, 28.8], [4.04, 10.98, 28.8], [6.04, 14.28, 29.08], [0.88, 9.67, 28.91], [1.52, 10.32, 40.75], [6.22, 9.49, 40.89], [0.34, 8.65, 38.83], [0.34, 11.15, 38.88], [1.52, 10.32, 36.89], [6.21, 9.49, 36.9], [0.35, 8.65, 34.92], [0.35, 11.15, 34.92], [1.52, 10.33, 32.94], [6.23, 9.49, 32.96], [0.31, 8.65, 31.01], [0.29, 11.15, 30.95], [3.87, 8.66, 40.75], [1.52, 7.82, 40.89], [2.69, 6.99, 38.83], [2.69, 9.49, 38.88], [3.87, 8.65, 36.89], [1.52, 7.82, 36.9], [2.69, 6.98, 34.93], [2.69, 9.49, 34.92], [3.87, 8.65, 32.98], [1.54, 7.83, 32.93], [2.82, 6.98, 31.05], [2.7, 9.45, 30.93], [6.22, 11.99, 40.75], [3.87, 11.16, 40.89], [5.04, 10.32, 38.83], [5.04, 12.82, 38.88], [6.22, 11.99, 36.89], [3.86, 11.15, 36.9], [5.04, 10.32, 34.93], [5.04, 12.82, 34.93], [6.21, 11.99, 32.97], [3.85, 11.16, 32.98], [4.99, 10.33, 31.11], [4.99, 12.76, 30.97], [1.52, 0.33, 40.75], [6.22, 14.49, 40.89], [0.34, 13.65, 38.83], [0.34, 1.16, 38.88], [1.52, 0.32, 36.89], [6.21, 14.49, 36.9], [0.34, 13.66, 34.93], [0.34, 1.16, 34.92], [1.49, 0.33, 32.94], [6.2, 14.47, 32.96], [0.28, 13.68, 30.97], [0.32, 1.15, 30.93], [3.87, 13.65, 40.75], [1.52, 12.82, 40.89], [2.69, 11.99, 38.83], [2.69, 14.48, 38.88], [3.87, 13.65, 36.89], [1.52, 12.82, 36.9], [2.69, 11.99, 34.93], [2.69, 14.49, 34.92], [3.86, 13.66, 32.97], [1.5, 12.82, 32.94], [2.69, 12.01, 31.04], [2.68, 14.47, 30.99], [6.22, 1.99, 40.75], [3.87, 1.16, 40.89], [5.04, 0.32, 38.83], [5.04, 2.82, 38.88], [6.22, 1.99, 36.89], [3.86, 1.16, 36.9], [5.03, 0.33, 34.92], [5.04, 2.82, 34.92], [6.21, 1.97, 32.94], [3.85, 1.16, 32.93], [5.07, 0.31, 30.97], [5.06, 2.87, 31.02], [1.52, 5.32, 40.75], [6.22, 4.49, 40.89], [0.34, 3.66, 38.83], [0.34, 6.15, 38.88], [1.52, 5.32, 36.89], [6.21, 4.49, 36.9], [0.34, 3.66, 34.92], [0.35, 6.16, 34.92], [1.54, 5.3, 32.97], [6.23, 4.5, 32.92], [0.4, 3.66, 30.96], [0.43, 6.23, 31.04], [3.87, 3.66, 40.75], [1.52, 2.83, 40.89], [2.69, 1.99, 38.83], [2.69, 4.49, 38.88], [3.87, 3.66, 36.89], [1.52, 2.82, 36.9], [2.69, 1.99, 34.92], [2.69, 4.49, 34.93], [3.86, 3.65, 32.96], [1.5, 2.82, 32.96], [2.65, 2.04, 30.98], [2.69, 4.48, 30.97], [6.22, 6.99, 40.75], [3.87, 6.16, 40.89], [5.04, 5.32, 38.83], [5.04, 7.82, 38.88], [6.22, 6.99, 36.89], [3.86, 6.16, 36.9], [5.05, 5.32, 34.92], [5.04, 7.82, 34.93], [6.23, 7.0, 32.97], [3.9, 6.15, 32.96], [5.11, 5.41, 30.96], [5.08, 7.9, 30.92]], "largest_force_eV_per_A": 0.031}, "notes_on_the_results": {"warnings": ["The Fermi level has reached r²SCAN's own conduction band, whose carriers hold it back, so the barriers are less sure. The edges are read just behind the relaxed atoms.", "A negative barrier's size isn't reliable, since the edges were corrected after the charge had settled, and the k-mesh misses the band's extremum. It means that there is little or no barrier, and that the other is about the gap.", "The joined cell has rearranged, moving an atom of Se in CdSe by 2.4 Å, and another search could end elsewhere."]}, "run_times": ["structure search with the learned potential PET-MAD and D3 (196 atoms): 233 s on 16 vCPUs (AMD EPYC).", "r²SCAN+rVV10 potentials and edges of a bulk crystal in our DFT code (4 atoms): 6 s on 16 vCPUs (AMD EPYC).", "HSE06 band edges of a bulk crystal in our DFT code (4 atoms): 26 s on 16 vCPUs (Intel Xeon).", "r²SCAN+rVV10 relaxation of a slab in our DFT code, 3 runs (88 to 196 atoms): 46 to 827 s each on 16 vCPUs (AMD EPYC).", "r²SCAN+rVV10 single point of a slab in our DFT code (196 atoms): 577 s on 60 vCPUs (AMD EPYC).", "r²SCAN+rVV10 single point of a slab in our DFT code, 2 runs (88 to 108 atoms): 102 to 183 s each on 16 vCPUs (AMD EPYC)."]}